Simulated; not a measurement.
{"formula": "Mg4Rh3", "space_group": "I4/mmm", "property": "plasma frequency and Fermi velocity", "method": {"name": "r²SCAN", "program": "The DFT code and BoltzTraP2 26.3.1", "known_error": "In our tests on 28 metals, its plasma frequencies missed the measured ones by 13% in the median and were mostly too high, most of all in the magnets Fe and FeSn, at 1.7 and 2.6 times the measured."}, "notes": ["BoltzTraP2 interpolated the bands from 456 irreducible k-points. The sums over the Fermi surface are at 300 K, without spin–orbit coupling. The plasma frequency is Drude's, unscreened. All electrons are taken to have one mean free path λ, which isn't calculated. Correlations that make electrons heavier are left out."], "structure": {"cell": {"a": 3.131, "c": 22.348}, "sites": [["Mg", "4e", 0, 0, 0.2983], ["Mg", "4e", 0, 0, 0.4318], ["Rh", "2a", 0, 0, 0], ["Rh", "4e", 0, 0, 0.1386]], "relaxed_in": "r²SCAN", "starting_structure": "a guess, made by putting other elements into another crystal's structure, and relaxing or resizing it with learned potentials"}, "values": {"plasma_frequency_eV": 5.69, "rms_fermi_velocity_1e5_m_per_s": 6.78, "resistivity_times_mean_free_path_1e-16_ohm_m2": 10.7, "lowest_plasma_frequency_eV": 5.5, "highest_plasma_frequency_eV": 5.78, "resistivity_times_mean_free_path_along_best_axis_1e-16_ohm_m2": 10.1, "resistivity_times_mean_free_path_along_worst_axis_1e-16_ohm_m2": 12.5}, "ground_state": {"method": "r²SCAN", "program": "dft", "energy_above_hull_meV_per_atom": 6, "magnetic_order": "none"}, "notes_on_the_results": {"notes": ["The plasma frequency is 5.78 eV in the ab plane and 5.50 along c, with a root mean square of 5.69. On their own k-mesh, these sums have 0.42 states per eV and atom at the Fermi level.", "The resistivity times λ is 10.1 × 10⁻¹⁶ Ω m² in the ab plane and 12.5 along c, with a harmonic mean of 10.7."]}, "run_times": {"this_property": ["r²SCAN single point with band energies, 2 runs (7 atoms, 400 k-points): 9 s (bands at 72 k-points) and 15 s (bands at 198 k-points) on 4 vCPUs (AMD EPYC).", "r²SCAN single point with band energies, 3 runs (7 atoms, 400 k-points): from 8 s to 10 s (both of those: bands at 320 k-points) on 16 vCPUs (AMD EPYC), summing to 27 s.", "BoltzTraP2, band interpolation and Boltzmann transport, 3 runs (7 atoms, 8 bands): from 16 s (72 irreducible k-points) to 19 s (456 irreducible k-points) on 4 vCPUs (AMD EPYC), summing to 52 s.", "Together these used 12 vCPU-minutes."]}}